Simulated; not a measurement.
{"title": "Diffusion of F through V₂AlC, as an interstitial", "series": ["F in conducting carbides, between the sites", "Light impurities in V₂AlC, between the sites"], "method": "Plane-wave PAW DFT in VASP 6.6.1, in a neutral periodic cell of the ideal crystal, of fixed size, with no spin–orbit coupling. The supercells have no spin, though PBEsol tested the guest's main structures for a moment. The learned potentials PET-MAD-S 1.6 and PET-OMAD-S 1.0 proposed structures and shaped the optimiser's steps, and give none of the values. r²SCAN relaxed them with quicker settings: a coarse 2×2×2 k-mesh, a smearing of 0.2 eV, a cutoff of 400 eV, and softer PAW datasets, some with fewer semicore shells. Those also gave the guest's force constants, by central differences with the host held still. Its final energies are single points at 500 eV, with the recommended or harder datasets, on a 5×5×5 mesh in the coarse mesh's density (Harris's energy), extrapolated from a smearing of 0.1 eV to none. For those each structure was given any symmetry that it had within 0.1 Å, and stretched to those datasets' lattice, which was relaxed at 800 eV. r²SCAN+rVV10, PBEsol and RPBE gave single points at those structures on the coarse mesh, stretched to each one's own lattice (for r²SCAN+rVV10 only to first order, by the pressure), and take r²SCAN's correction for the mesh and its force constants. Each relaxed its own gases and elements.", "search": "Between them the potentials found 24 forms and tried 126 paths. r²SCAN's runs on those that could matter numbered 42 for single points, 1 for relaxations and 9 for searches for saddles. Each new saddle that converged was followed down to its ends. Twenty random cases were searched again, harder and from another seed but with the same potentials. They gave no path that was over 0.02 eV (1%) lower. The guest may push out a host atom that stays near, but the crystal has no other defect. In a real film, grain boundaries are often much faster than the lattice.", "definitions": "A migration barrier is the highest saddle of the lowest path found on which the guest can travel without end in those directions, over its lowest form. Directions are on the conventional cell's three axes. The diffusivity is a lone interstitial's, from harmonic transition-state theory for each hop found, summed over the crystal's network of them. It counts only the guest's own vibrations, and leaves out the host's, tunnelling, recrossing, expansion, melting and changes of phase. The theory fails where a barrier is under a few kT, and an error of 0.1 eV is 0.75 decades at 400 °C. The activation energy and D₀ are those of the tangent to ln D against 1/kT. The permeability is the interstitials' steady flux times a film's thickness, with 1 bar of each named gas on one side and no guest on the other. It assumes a dilute solution, surfaces in equilibrium with the gases, and that no compound of the guest forms, so under a reactive gas it's only a coefficient, to be scaled down to the guest's real activity. A relaxation volume is the defect's swelling of the crystal at a fixed shape: the rise in the cell's pressure times its volume, over the bulk modulus for an even scaling of the perfect crystal. A free crystal's can differ much where the crystal is anisotropic or its atoms shift under pressure, and a small one even in sign. The strain energy is roughly what the even swelling would release, and hasn't been taken off.", "known_errors": "We found no sound measurement for this sort of guest and host, so these values are unchecked. In tests, a still finer mesh moved barriers by up to 0.04 eV (3%) in eight cases, harder datasets at 600 eV by up to 0.01 eV (1%) in six, and a self-consistent density by as much in five. The fine mesh's own correction can be 0.2 eV (about 10%), so the path that the coarse one chose may not be quite the lowest. The cell's size wasn't tested. Relaxation volumes come from the coarse mesh, and were up to 12% off for five interstitials, and probably about 20% for copper's vacancy, though one doubtful test gave 50%. A hop that seemed to lie well under the highest had only one single point, which can miss its top.", "doubts": ["Some of these results are doubtful; see the notes after them."], "host": {"name": "V₂AlC", "structure": "layered MAX phase", "space_group": "P6_3/mmc (194)", "r²SCAN lattice constants, Å": [2.886, 2.886, 13.117], "r²SCAN bulk modulus, under a uniform stretch with no relaxation, GPa": 218, "supercell": "128 sites, about 12 Å or more from their images", "formation energy, eV per atom": {"r²SCAN": -0.61, "r²SCAN+rVV10": -0.61, "PBEsol": -0.58, "RPBE": -0.55}, "r²SCAN mean Bader charges, e": {"V": 1.0, "Al": -0.28, "C": -1.73}}, "traps": "In r²SCAN, the Al vacancy binds this guest by 1.47 eV. In r²SCAN, the V vacancy binds this guest by 1.31 eV. That vacancy isn't a plain one: with the guest a host atom takes another element's site. Such traps lower the effective diffusivity, but not the steady permeation by interstitials.", "values": {"migration barrier within the (0 0 1) plane, eV": {"static": {"r²SCAN": 1.54, "r²SCAN+rVV10": 1.56, "PBEsol": 1.39, "RPBE": 1.3}, "with zero-point energies": {"r²SCAN": 1.53, "r²SCAN+rVV10": 1.55, "PBEsol": 1.38, "RPBE": 1.29}}, "migration barrier in all three dimensions, eV": {"static": {"r²SCAN": 5.76, "r²SCAN+rVV10": 5.84, "PBEsol": 5.84, "RPBE": 5.4}, "with zero-point energies": {"r²SCAN": 5.78, "r²SCAN+rVV10": 5.86, "PBEsol": 5.86, "RPBE": 5.42}}, "agreement": "r²SCAN, r²SCAN+rVV10, PBEsol and RPBE put the lowest static barrier from 1.30 to 1.56 eV, a spread of 17% of r²SCAN's value.", "diffusivity in the fastest direction": {"direction, in r²SCAN at 400 °C": "within the (0 0 1) plane", "log₁₀ D, with D in m²/s": {"100 °C": {"r²SCAN": -27.1, "r²SCAN+rVV10": -27.3, "PBEsol": -25.1, "RPBE": -23.9}, "400 °C": {"r²SCAN": -17.8, "r²SCAN+rVV10": -18.0, "PBEsol": -16.7, "RPBE": -16.1}, "800 °C": {"r²SCAN": -13.5, "r²SCAN+rVV10": -13.6, "PBEsol": -12.8, "RPBE": -12.4}}, "activation energy at 400 °C, eV": {"r²SCAN": 1.54, "r²SCAN+rVV10": 1.56, "PBEsol": 1.39, "RPBE": 1.31}, "log₁₀ D₀ at 400 °C, with D₀ in m²/s": {"r²SCAN": -6.3, "r²SCAN+rVV10": -6.3, "PBEsol": -6.3, "RPBE": -6.3}}, "diffusivity in the slowest direction": {"direction, in r²SCAN at 400 °C": "along [0 0 1]", "log₁₀ D, with D in m²/s": {"100 °C": {"r²SCAN": -83.4, "r²SCAN+rVV10": -84.4, "PBEsol": -84.4, "RPBE": -78.4}, "400 °C": {"r²SCAN": -48.7, "r²SCAN+rVV10": -49.3, "PBEsol": -49.2, "RPBE": -45.9}, "800 °C": {"r²SCAN": -32.6, "r²SCAN+rVV10": -33.0, "PBEsol": -32.9, "RPBE": -30.8}}, "activation energy at 400 °C, eV": {"r²SCAN": 5.76, "r²SCAN+rVV10": 5.84, "PBEsol": 5.85, "RPBE": 5.4}, "log₁₀ D₀ at 400 °C, with D₀ in m²/s": {"r²SCAN": -5.5, "r²SCAN+rVV10": -5.5, "PBEsol": -5.4, "RPBE": -5.5}}, "log₁₀ of the permeability in the fastest direction, in atoms m⁻¹ s⁻¹": {"under F₂": {"100 °C": {"r²SCAN": 23.7, "r²SCAN+rVV10": 24.6, "PBEsol": 22.6, "RPBE": 18.8}, "400 °C": {"r²SCAN": 21.1, "r²SCAN+rVV10": 21.6, "PBEsol": 20.5, "RPBE": 18.4}, "800 °C": {"r²SCAN": 20.0, "r²SCAN+rVV10": 20.3, "PBEsol": 19.6, "RPBE": 18.3}}, "under HF and H₂": {"100 °C": {"r²SCAN": -13.7, "r²SCAN+rVV10": -12.8, "PBEsol": -14.5, "RPBE": -16.9}, "400 °C": {"r²SCAN": 0.2, "r²SCAN+rVV10": 0.7, "PBEsol": -0.2, "RPBE": -1.5}, "800 °C": {"r²SCAN": 6.8, "r²SCAN+rVV10": 7.1, "PBEsol": 6.5, "RPBE": 5.7}}}}, "the lowest form, in r²SCAN": {"form": "The guest lies 1.67 Å from the nearest site, which is one of Al.", "guest's nearest atoms' distances, Å": {"Al": [1.98, 1.98, 1.98], "V": [2.19, 2.19]}, "guest's Bader charge, e": -1.06, "guest's Bader volume, Å³": 9.8, "quanta of the guest's vibrations, meV": [34, 34, 39], "relaxation volume, Å³": 5.6, "strain energy of the fixed cell, eV": 0.01, "atoms around the guest (x y z from it, Å)": "Al 1.72 -0.99 0.00; Al -1.72 -0.99 0.00; Al 0.00 1.98 0.00; V 0.00 0.00 -2.19; V 0.00 0.00 2.19; Al 2.87 1.66 0.00; Al -2.87 1.66 0.00; Al 0.00 -3.32 0.00"}, "the highest saddle for travel within the (0 0 1) plane, in r²SCAN": {"on a hop in which": "the guest moves 1.89 Å", "form": "The guest lies 1.58 Å from the nearest site, which is one of Al.", "guest's nearest atoms' distances, Å": {"Al": [1.85, 1.85], "V": [2.06]}, "guest's Bader charge, e": -1.07, "guest's Bader volume, Å³": 9.5, "quanta of the guest's vibrations across the path, meV": [42, 43], "relaxation volume, Å³": 8.6, "strain energy of the fixed cell, eV": 0.03, "atoms around the guest (x y z from it, Å)": "Al 0.58 1.64 0.63; Al -1.13 -1.33 0.63; V -1.04 0.60 -1.68; Al 2.02 -1.17 0.60; V 1.94 0.60 -1.63; V 0.45 -1.98 -1.63; C 0.46 -0.27 -2.70; Al -2.50 1.44 0.58; V -1.02 0.59 2.75; V 1.91 0.58 2.72; V 0.45 -1.94 2.72"}, "the highest saddle for travel in all three dimensions, in r²SCAN": {"on a hop in which": "an atom of C moves 1.83 Å", "form": "The guest lies 1.17 Å from the nearest site, which is one of Al. Sites with no atom of their own within 0.7 Å: Al (1.2 Å from the guest), C (2.7 Å from the guest). An atom of Al (1.7 Å from the guest) lies off the sites, or shares one. An atom of C (2.7 Å from the guest) lies off the sites, or shares one.", "guest's nearest atoms' distances, Å": {"Al": [1.73], "V": [2.03, 2.05, 2.05]}, "guest's Bader charge, e": -0.92, "guest's Bader volume, Å³": 8.8, "quanta of the guest's vibrations, meV": [45, 46, 75], "relaxation volume, Å³": 12.5, "strain energy of the fixed cell, eV": 0.07, "atoms around the guest (x y z from it, Å)": "Al -0.62 -0.36 -1.58; V 1.51 0.87 1.04; V -0.10 -1.78 1.00; V -1.59 0.81 1.00; C 1.38 -0.86 2.09; C -0.06 1.63 2.09; C -2.25 -1.30 -0.70; Al 2.85 0.01 -1.18; Al 1.43 2.47 -1.18; Al 1.45 -2.51 -1.20; Al -1.45 2.51 -1.20; V -0.05 -0.03 3.25; Al -1.25 -2.86 -1.25; Al -3.10 0.35 -1.25; V 2.85 -1.69 0.99; V -0.04 3.31 0.99"}, "path": {"about": "These hops can be repeated without end, with any steps between forms that differ by under 0.35 Å, which are taken to have no barrier and aren't listed. Energies here are r²SCAN's with the quicker settings, which can be 0.1 eV or more off, over form A, which is the lowest. A form with no energy wasn't fully relaxed in DFT, and its shape may be a learned potential's.", "forms": {"A": {"energy, eV": 0.0, "form": "The guest lies 1.67 Å from the nearest site, which is one of Al.", "guest's nearest atoms' distances, Å": {"Al": [1.98, 1.98, 1.98], "V": [2.19, 2.19]}}, "B": {"energy, eV": null, "form": "The guest lies 1.89 Å from the nearest site, which is one of Al.", "guest's nearest atoms' distances, Å": {"Al": [2.11, 2.11, 2.11], "V": [2.13, 2.13, 2.13], "C": [2.46]}}}, "hops": [{"from": "A", "to": "B", "in which": "the guest moves 1.89 Å", "top, eV": 1.52}, {"from": "B", "to": "A", "in which": "the guest moves 1.89 Å", "top, eV": 1.52}]}, "notes_on_the_results": {"doubts": ["At a limiting saddle it's mostly the host's atoms that move, so its prefactor assumes a quantum of 20 meV for them.", "A hop for a further direction lies only a little under the highest by a single point, and its saddle wasn't converged, so that barrier might be higher."]}, "run_times": ["a perfect crystal, relaxed in r²SCAN in VASP, 5 runs (1 to 8 atoms): 50 to 618 s each on 32 vCPUs (AMD EPYC, Intel Xeon).", "a perfect crystal, relaxed in PBEsol in VASP, 4 runs (1 to 8 atoms): 27 to 374 s each on 32 vCPUs (AMD EPYC).", "a perfect crystal, relaxed in RPBE in VASP, 4 runs (1 to 8 atoms): 27 to 439 s each on 32 vCPUs (AMD EPYC, Intel Xeon).", "a perfect crystal, relaxed in r²SCAN+rVV10 in VASP, 4 runs (1 to 8 atoms): 52 to 919 s each on 32 vCPUs (AMD EPYC).", "a reference gas, relaxed in r²SCAN in VASP, with its vibrations, 3 runs (2 atoms): 197 to 355 s each on 16 vCPUs (AMD EPYC, Intel Xeon).", "a reference gas, relaxed in PBEsol in VASP, with its vibrations, 3 runs (2 atoms): 142 to 195 s each on 16 vCPUs (AMD EPYC, Intel Xeon).", "a reference gas, relaxed in RPBE in VASP, with its vibrations, 3 runs (2 atoms): 90 to 153 s each on 16 vCPUs (AMD EPYC).", "a reference gas, relaxed in r²SCAN+rVV10 in VASP, with its vibrations, 3 runs (2 atoms): 550 to 829 s each on 16 vCPUs (AMD EPYC).", "single points in r²SCAN and r²SCAN+rVV10 in VASP, with Bader charges by critic2, and r²SCAN's levels on the fine mesh, 7 runs (128 to 129 atoms): 2,729 to 9,601 s each on 32 vCPUs (AMD EPYC, Intel Xeon).", "a PBEsol single point in VASP, on the coarse mesh, 7 runs (128 to 129 atoms): 765 to 1,100 s each on 16 vCPUs (AMD EPYC, Intel Xeon).", "a RPBE single point in VASP, on the coarse mesh, 7 runs (128 to 129 atoms): 957 to 1,321 s each on 16 vCPUs (AMD EPYC).", "a search for forms and paths with the learned potential PET-MAD-S 1.6, which only proposes structures (129 atoms): 3,349 s on 8 vCPUs (AMD EPYC).", "a search for forms and paths with the learned potential PET-OMAD-S 1.0, which only proposes structures (129 atoms): 2,353 s on 8 vCPUs (Intel Xeon).", "the choice of the next runs, with any further paths from the learned potential PET-MAD-S 1.6, 12 runs: 2 to 570 s each on 4 vCPUs (AMD EPYC, Intel Xeon).", "a r²SCAN single point in VASP, to screen a proposed structure, 42 runs (129 atoms): 809 to 3,238 s each on 16 vCPUs (AMD EPYC, Intel Xeon).", "a r²SCAN relaxation in VASP, with the guest's force constants (129 atoms): 2,811 s on 32 vCPUs (AMD EPYC).", "a r²SCAN search for a saddle in VASP, with the guest's force constants and a descent to its ends, 8 runs (129 atoms): 4,339 to 21,062 s each on 32 vCPUs (AMD EPYC).", "a r²SCAN search for a saddle in VASP, from an elastic band, with the guest's force constants and a descent to its ends (129 atoms): 16,454 s on 32 vCPUs (AMD EPYC).", "PBEsol single points in VASP, with and without spin, 2 runs (129 atoms): 1,781 to 2,078 s each on 16 vCPUs (AMD EPYC, Intel Xeon)."]}